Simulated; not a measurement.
{"formula": "Cs2Sn(PO4)2", "space_group": "P-3", "property": "orbital make-up of the electronic states", "method": {"name": "r²SCAN, with Löwdin's projections of the states", "program": "our DFT code", "known_error": "In our tests on 61 crystals, our DFT code and VASP agreed within 0.05 eV on a centre and 1 point on a share nine times in ten, but another choice of orbitals often changes a share by 10 to 60% of itself, and typically moves a centre by 0.1 eV, or by 0.3 for an early metal's d and 0.7 for a metal's p."}, "notes": ["Our DFT code projects the states on free atoms' orbitals, made orthogonal by Löwdin's method, and our own script averages over energy, so counts and shares are approximate.", "A shell's centre is the mean energy of the middle 80% of its filled states, over all its element's atoms, and its marks are the means around their 10% and 90% points. Its count includes its share of the bonds, so a formally empty shell has one too.", "What a shell has below the lowest energy that is counted, as in the 2s bands of N, O and F, is left out, so its count can be short.", "Energies are from the valence-band top, and states are counted down to −12 eV, or −17 for Cs 5p and Sn 5s. A shell may have gaps between its marks, so its centre is a mean and needn't be a level. Weight in a distant band can pull a mark far out, and the centre too.", "The shares of the highest filled and the lowest empty state are means over any states that are degenerate with them. Those within 0.3 eV can differ, since a flatter band nearby can outweigh that state.", "The empty d shell of Cs isn't projected on, so the other atoms' shares take in part of that weight.", "These states are calculated without spin–orbit coupling, which would split Cs 5p and Sn 5p.", "The remaining notes are on the crystal's structure and ground state.", "The gap in r²SCAN is typically 20 to 30% too narrow, by our tests."], "caution": "Some of these results are doubtful; see the notes after them.", "values": {"filled_shells": {"Cs 5p": {"electrons_per_atom": 5.9, "centre_eV": -6.18, "lower_mark_eV": -6.6, "upper_mark_eV": -4.9}, "Sn 5s": {"electrons_per_atom": 0.6, "centre_eV": -8.19, "lower_mark_eV": -9.6, "upper_mark_eV": -3.5}, "Sn 5p": {"electrons_per_atom": 0.9, "centre_eV": -5.66, "lower_mark_eV": -7.9, "upper_mark_eV": -2.2}, "P 3p": {"electrons_per_atom": 1.1, "centre_eV": -4.79, "lower_mark_eV": -7.0, "upper_mark_eV": -2.3}, "O 2p": {"electrons_per_atom": 5.1, "centre_eV": -2.43, "lower_mark_eV": -6.5, "upper_mark_eV": -0.3}}, "shares_within_0.3_eV_of_the_valence_band_top_percent": {"O 2p": 97, "the rest": 3}, "shares_within_0.3_eV_of_the_conduction_band_bottom_percent": {"Sn 5s": 31, "O 2p": 14, "the rest": 54}, "shares_of_the_highest_filled_state_percent": {"O 2p": 97, "the rest": 2}, "shares_of_the_lowest_empty_state_percent": {"Sn 5s": 27, "O 2p": 11, "the rest": 62}}, "structure": {"cell": {"a": 5.146, "c": 9.907}, "sites": [["Cs", "2d", "1/3", "2/3", 0.3585], ["Sn", "1a", 0, 0, 0], ["P", "2d", "1/3", "2/3", 0.8302], ["O", "2d", "1/3", "2/3", 0.6768], ["O", "6g", 0.0825, 0.3569, 0.8803]], "relaxed_in": "r²SCAN", "starting_structure": "a guess, made by putting other elements into another crystal's structure, and relaxing or resizing it with learned potentials"}, "ground_state": {"method": "r²SCAN", "program": "our DFT code", "energy_above_hull_meV_per_atom": 0, "magnetic_order": "none"}, "notes_on_the_results": {"notes": ["The highest energy at which Cs 5p holds most of the states is −5.80 eV, with no empty range between that and the next filled states.", "The rest of the states lies in shells that aren't named, such as most elements' outer s, or in no orbital, as between the atoms. At the conduction-band bottom it is so large that the named shells are a poor description. Most metals' empty p shells aren't projected on, so their neighbours' counts and shares take in part of that weight."]}, "run_times": {"this_property": ["Our DFT code, r²SCAN single point with density of states (13 atoms, 108 k-points, 1,014-point k-mesh for the density of states): 11 s on 16 vCPUs (AMD EPYC)."]}}